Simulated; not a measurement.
{"series": "Adsorption of MoF6 on hydroxylated amorphous oxides, beyond DFT", "what_changes": "the oxide", "about": "These values are gathered from the members' own records, and the series may have further members that aren't given here. A pair of members is compared in the methods that have both. The methods disagree on it if two put it in opposite orders, each by more than any stated margin, and it's otherwise too close to tell if one is within that margin. Signs are counted likewise. A percentage is null where the mean size is within the margin. Agreement between methods doesn't show that they're right.", "quantities": [{"quantity": "adsorption energy, in eV", "methods_and_checks": ["Plane-wave PAW DFT, with one adsorbate in a periodic slab's cell. A learned potential proposed the poses, r²SCAN+rVV10 relaxed the best, and the other functionals took its lowest structure, which they relaxed again on metals and left as it was elsewhere, so another form may be lower in them. Each value is for the lowest structure found in which the adsorbate stays whole, counted from the clean slab and the free adsorbate, and is negative for binding. A member that reacted in every start, or in effect in its lowest structure, is missing. Reactions weren't searched for and no barrier was calculated, so a member with no remark on a lower product may be only metastable too. Members can also differ in their cell, as each one's coverage shows, and unlike surfaces in their slab's thickness and in how fully they're ended. The methods beyond DFT are single points on r²SCAN+rVV10's structures. The RPA takes the whole slab and PBEsol's orbitals, and rSE adds renormalised single excitations. A CCSD(T)-corrected value is RPA+rSE's on the slab, or failing that r²SCAN+rVV10's, plus CCSD(T)'s difference from it on a capped cluster."], "members": [{"member": "amorphous Al₂O₃ with 7.2 OH per nm²", "note": "0.9 per nm²; Mo bonded to the surface's O at 1.75 Å, hydrogen-bonded, with 2 Al–O and 3 O–H bonds of the slab opened, reaching below the outermost atoms; counted from another form of the clean slab, 0.15 eV below its first in r²SCAN+rVV10; counted from a metastable form of the clean slab; in r²SCAN+rVV10 its class is unchecked against measurements; its own record has a doubt; in RPA+rSE its class is unchecked against measurements. ", "RPA+rSE": -1.51, "RPA": -1.67, "r²SCAN+rVV10": -1.96, "rev-vdW-DF2": -1.37, "RPBE-D3": -0.96, "HSE06-D3": -1.92, "ωB97M-V": -1.99}, {"member": "amorphous HfO₂ with 6.7 OH per nm²", "note": "0.8 per nm²; Mo bonded to the surface's O at 1.74 Å, hydrogen-bonded, with 2 Hf–O and 1 O–H bonds of the slab opened, reaching below the outermost atoms; in r²SCAN+rVV10 its class is unchecked against measurements; in RPA+rSE its class is unchecked against measurements", "RPA+rSE": -2.27, "RPA": -2.54, "r²SCAN+rVV10": -2.64, "rev-vdW-DF2": -2.11, "RPBE-D3": -1.8, "HSE06-D3": -2.51, "ωB97M-V": -2.67}], "agreement": {"margin": 0.05, "all methods": {"on_each_member's_sign": {"agree": 2, "disagree": 0}, "on_each_pair's_order": {"agree": 1, "disagree": 0}}, "RPA against RPA+rSE": {"on_each_member's_sign": {"agree": 2, "disagree": 0}, "on_each_pair's_order": {"agree": 1, "disagree": 0}, "mean_difference": -0.215, "mean_absolute_difference_as_percent_of_the_mean_size": 11.4, "mean_absolute_difference_in_changes_between_members_as_percent_of_their_mean_size": 14.5}, "r²SCAN+rVV10 against RPA+rSE": {"on_each_member's_sign": {"agree": 2, "disagree": 0}, "on_each_pair's_order": {"agree": 1, "disagree": 0}, "mean_difference": -0.41, "mean_absolute_difference_as_percent_of_the_mean_size": 21.7, "mean_absolute_difference_in_changes_between_members_as_percent_of_their_mean_size": 10.5}, "rev-vdW-DF2 against RPA+rSE": {"on_each_member's_sign": {"agree": 2, "disagree": 0}, "on_each_pair's_order": {"agree": 1, "disagree": 0}, "mean_difference": 0.15, "mean_absolute_difference_as_percent_of_the_mean_size": 7.9, "mean_absolute_difference_in_changes_between_members_as_percent_of_their_mean_size": 2.6}, "RPBE-D3 against RPA+rSE": {"on_each_member's_sign": {"agree": 2, "disagree": 0}, "on_each_pair's_order": {"agree": 1, "disagree": 0}, "mean_difference": 0.51, "mean_absolute_difference_as_percent_of_the_mean_size": 27.0, "mean_absolute_difference_in_changes_between_members_as_percent_of_their_mean_size": 10.5}, "HSE06-D3 against RPA+rSE": {"on_each_member's_sign": {"agree": 2, "disagree": 0}, "on_each_pair's_order": {"agree": 1, "disagree": 0}, "mean_difference": -0.325, "mean_absolute_difference_as_percent_of_the_mean_size": 17.2, "mean_absolute_difference_in_changes_between_members_as_percent_of_their_mean_size": 22.4}, "ωB97M-V against RPA+rSE": {"on_each_member's_sign": {"agree": 2, "disagree": 0}, "on_each_pair's_order": {"agree": 1, "disagree": 0}, "mean_difference": -0.44, "mean_absolute_difference_as_percent_of_the_mean_size": 23.3, "mean_absolute_difference_in_changes_between_members_as_percent_of_their_mean_size": 10.5}}}]}